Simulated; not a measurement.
{"title": "F dissolved in Os, between its sites and at its vacancies", "series": ["F in elemental metals, at vacancies", "F in elemental metals, between the sites", "Light impurities in Os, at vacancies", "Light impurities in Os, between the sites"], "method": "Plane-wave PAW DFT in VASP 6.6.1, in a neutral periodic cell of the ideal crystal, of fixed size, with no spin–orbit coupling. The supercells have no spin, though PBEsol tested the guest's main structures for a moment. The learned potentials PET-OMat-S 1.0 and PET-MAD-S 1.6 proposed structures and shaped the optimiser's steps, and give none of the values. r²SCAN relaxed them with quicker settings: a coarse 3×3×2 k-mesh, a smearing of 0.2 eV, a cutoff of 400 eV, and softer PAW datasets, some with fewer semicore shells. Those also gave the guest's force constants, by central differences with the host held still. Its final energies are single points at 500 eV, with the recommended or harder datasets, on a 5×5×5 mesh in the coarse mesh's density (Harris's energy), extrapolated from a smearing of 0.1 eV to none. For those each structure was given any symmetry that it had within 0.1 Å, and stretched to those datasets' lattice, which was relaxed at 800 eV. r²SCAN+rVV10, PBEsol and RPBE gave single points at those structures on the coarse mesh, stretched to each one's own lattice (for r²SCAN+rVV10 only to first order, by the pressure), and take r²SCAN's correction for the mesh and its force constants. Each relaxed its own gases and elements.", "search": "Each potential relaxed the guest from starts all over the crystal and within 2.8 Å of each vacancy, and shook the lowest forms. r²SCAN screened the unlike low ones by single points, and relaxed the likeliest. A lower form can be missed, and the guest meets no other defect or guest. Twenty random cases were searched again, harder and from another seed but with the same potentials. They gave no lower interstitial, and one trap that was 0.04 eV lower. ", "definitions": "A solution energy is that of putting one guest atom in the crystal, in the lowest form found, and is positive where that costs energy. It's static unless it has the zero-point energies, of the guest and the gas alone. At a vacancy the guest may take the empty site or lie beside it, and the removed atom joins the host. A binding energy is that gained when an interstitial guest meets a vacancy that is already there. A solubility is the guests per host atom in equilibrium with 1 bar of each named gas, for an ideal gas and guests that don't meet. Above about −2 it only says how far the guest's activity must fall for the solution to be dilute, and any compound that the guest forms with the host would cap it. Values at a temperature count the guest's own harmonic vibrations and its equivalent places, but not the host's vibrations, expansion, melting or changes of phase, which can be worth a decade or two. A relaxation volume is the defect's swelling of the crystal at a fixed shape: the rise in the cell's pressure times its volume, over the bulk modulus for an even scaling of the perfect crystal. A free crystal's can differ much where the crystal is anisotropic or its atoms shift under pressure, and a small one even in sign. The strain energy is roughly what the even swelling would release, and hasn't been taken off.", "known_errors": "We found no sound measurement for this sort of guest and host, so these values are unchecked. In tests, a still finer mesh moved solution and binding energies by up to 0.07 eV (6%) in eight cases, harder datasets at 600 eV by up to 0.04 eV (1%) in six, and a self-consistent density moved five solution energies by up to 0.03 eV (1%). Seventeen metals' vacancies were within 3% of a second program's. The fine mesh's own correction can be 0.6 eV (20 to 60%), so the other methods, which borrow it, aren't wholly independent. The cell's size wasn't tested. Relaxation volumes come from the coarse mesh, and were up to 12% off for five interstitials, and probably about 20% for copper's vacancy, though one doubtful test gave 50%.", "host": {"name": "Os", "structure": "hexagonal close-packed", "space_group": "P6_3/mmc (194)", "r²SCAN lattice constants, Å": [2.74, 2.74, 4.322], "r²SCAN bulk modulus, under a uniform stretch with no relaxation, GPa": 436, "supercell": "96 sites, about 11 Å or more from their images"}, "forms": {"as an interstitial": {"solution energy, eV": {"from F₂ gas": {"static": {"r²SCAN": 4.92, "r²SCAN+rVV10": 4.92, "PBEsol": 5.28, "RPBE": 5.4}, "with zero-point energies": {"r²SCAN": 4.99, "r²SCAN+rVV10": 4.99, "PBEsol": 5.36, "RPBE": 5.48}}, "from HF, leaving H₂": {"static": {"r²SCAN": 7.75, "r²SCAN+rVV10": 7.74, "PBEsol": 8.08, "RPBE": 8.1}, "with zero-point energies": {"r²SCAN": 7.74, "r²SCAN+rVV10": 7.73, "PBEsol": 8.08, "RPBE": 8.09}}}, "agreement": "r²SCAN, r²SCAN+rVV10, PBEsol and RPBE put the static solution energy from F₂ gas from 4.92 to 5.40 eV, a spread of 10% of r²SCAN's value.", "log₁₀ of the solubility in this form": {"under F₂": {"100 °C": {"r²SCAN": -71.7, "r²SCAN+rVV10": -71.6, "PBEsol": -76.6, "RPBE": -78.2}, "400 °C": {"r²SCAN": -41.8, "r²SCAN+rVV10": -41.7, "PBEsol": -44.5, "RPBE": -45.4}, "800 °C": {"r²SCAN": -27.9, "r²SCAN+rVV10": -27.9, "PBEsol": -29.6, "RPBE": -30.2}}, "under HF and H₂": {"100 °C": {"r²SCAN": -109.1, "r²SCAN+rVV10": -109.0, "PBEsol": -113.7, "RPBE": -113.9}, "400 °C": {"r²SCAN": -62.7, "r²SCAN+rVV10": -62.6, "PBEsol": -65.2, "RPBE": -65.4}, "800 °C": {"r²SCAN": -41.1, "r²SCAN+rVV10": -41.0, "PBEsol": -42.7, "RPBE": -42.8}}}, "r²SCAN's lowest form": {"form": "The guest lies 1.5 Å from the nearest site, which is one of Os.", "guest's nearest atoms' distances, Å": {"Os": [1.94, 2.0, 2.0, 2.0]}, "guest's Bader charge, e": -0.67, "guest's Bader volume, Å³": 6.4, "quanta of the guest's vibrations, meV": [64, 64, 84], "relaxation volume, Å³": 13.2, "strain energy of the fixed cell, eV": 0.18, "atoms around the guest (x y z from it, Å)": "Os 0.00 0.00 -1.94; Os 1.59 -0.92 0.80; Os -1.59 -0.92 0.80; Os 0.00 1.84 0.80; Os 0.00 0.00 2.82; Os 2.73 -0.01 -1.52; Os -2.73 -0.01 -1.52; Os -1.36 2.37 -1.52; Os 1.36 2.37 -1.52; Os 1.37 -2.36 -1.52; Os -1.37 -2.36 -1.52; Os 2.72 1.57 0.66; Os -2.72 1.57 0.66; Os 0.00 -3.14 0.66"}}, "at a vacancy": {"lone vacancy's formation energy, eV": {"r²SCAN": 3.33, "r²SCAN+rVV10": 3.5, "PBEsol": 3.55, "RPBE": 3.13}, "solution energy, with the making of the vacancy, eV": {"from F₂ gas": {"static": {"r²SCAN": 2.94, "r²SCAN+rVV10": 2.98, "PBEsol": 3.26, "RPBE": 3.29}, "with zero-point energies": {"r²SCAN": 2.97, "r²SCAN+rVV10": 3.01, "PBEsol": 3.29, "RPBE": 3.32}}, "from HF, leaving H₂": {"static": {"r²SCAN": 5.77, "r²SCAN+rVV10": 5.8, "PBEsol": 6.06, "RPBE": 5.98}, "with zero-point energies": {"r²SCAN": 5.71, "r²SCAN+rVV10": 5.74, "PBEsol": 6.01, "RPBE": 5.93}}}, "binding energy, eV": {"static": {"r²SCAN": 5.31, "r²SCAN+rVV10": 5.44, "PBEsol": 5.57, "RPBE": 5.24}, "with zero-point energies": {"r²SCAN": 5.35, "r²SCAN+rVV10": 5.48, "PBEsol": 5.62, "RPBE": 5.29}}, "agreement": "r²SCAN, r²SCAN+rVV10, PBEsol and RPBE put the static binding energy from 5.24 to 5.57 eV, a spread of 6% of r²SCAN's value.", "log₁₀ of the vacancies per host atom that would trap half of the guests": {"100 °C": {"r²SCAN": -72.6, "r²SCAN+rVV10": -74.4, "PBEsol": -76.1, "RPBE": -71.7}, "400 °C": {"r²SCAN": -40.6, "r²SCAN+rVV10": -41.5, "PBEsol": -42.5, "RPBE": -40.1}, "800 °C": {"r²SCAN": -25.7, "r²SCAN+rVV10": -26.3, "PBEsol": -26.9, "RPBE": -25.4}}, "log₁₀ of the solubility in this form, with vacancies in equilibrium": {"under F₂": {"100 °C": {"r²SCAN": -44.0, "r²SCAN+rVV10": -44.5, "PBEsol": -48.3, "RPBE": -48.7}, "400 °C": {"r²SCAN": -26.1, "r²SCAN+rVV10": -26.4, "PBEsol": -28.5, "RPBE": -28.8}, "800 °C": {"r²SCAN": -17.8, "r²SCAN+rVV10": -18.0, "PBEsol": -19.3, "RPBE": -19.4}}, "under HF and H₂": {"100 °C": {"r²SCAN": -81.4, "r²SCAN+rVV10": -81.9, "PBEsol": -85.5, "RPBE": -84.4}, "400 °C": {"r²SCAN": -47.0, "r²SCAN+rVV10": -47.3, "PBEsol": -49.3, "RPBE": -48.7}, "800 °C": {"r²SCAN": -31.0, "r²SCAN+rVV10": -31.2, "PBEsol": -32.4, "RPBE": -32.0}}}, "in r²SCAN": {"form": "The guest lies 0.8 Å from the nearest site, which is one of Os. Site with no atom of its own within 0.7 Å: Os (0.8 Å from the guest).", "guest's nearest atoms' distances, Å": {"Os": [2.15, 2.15, 2.15]}, "guest's Bader charge, e": -0.64, "guest's Bader volume, Å³": 8.3, "quanta of the guest's vibrations, meV": [36, 36, 44], "relaxation volume, Å³": 0.3, "strain energy of the fixed cell, eV": 0.0, "atoms around the guest (x y z from it, Å)": "Os 1.44 -0.83 1.37; Os -1.44 -0.83 1.37; Os 0.00 1.66 1.37; Os 2.78 0.00 -0.82; Os -2.78 0.00 -0.82; Os -1.39 2.41 -0.82; Os 1.39 2.41 -0.82; Os 1.39 -2.41 -0.82; Os -1.39 -2.41 -0.82; Os 1.35 -0.78 -2.96; Os -1.35 -0.78 -2.96; Os 0.00 1.56 -2.96; Os 2.73 1.58 1.34; Os -2.73 1.58 1.34; Os 0.00 -3.16 1.34"}}}, "run_times": ["a perfect crystal, relaxed in r²SCAN in VASP, 3 runs (2 atoms): 108 to 177 s each on 32 vCPUs (AMD EPYC).", "a perfect crystal, relaxed in PBEsol in VASP, 2 runs (2 atoms): 69 to 79 s each on 32 vCPUs (AMD EPYC).", "a perfect crystal, relaxed in RPBE in VASP, 2 runs (2 atoms): 114 to 118 s each on 32 vCPUs (AMD EPYC).", "a perfect crystal, relaxed in r²SCAN+rVV10 in VASP, 2 runs (2 atoms): 134 s each on 32 vCPUs (AMD EPYC, Intel Xeon).", "a reference gas, relaxed in r²SCAN in VASP, with its vibrations, 3 runs (2 atoms): 197 to 355 s each on 16 vCPUs (AMD EPYC, Intel Xeon).", "a reference gas, relaxed in PBEsol in VASP, with its vibrations, 3 runs (2 atoms): 142 to 195 s each on 16 vCPUs (AMD EPYC, Intel Xeon).", "a reference gas, relaxed in RPBE in VASP, with its vibrations, 3 runs (2 atoms): 90 to 153 s each on 16 vCPUs (AMD EPYC).", "a reference gas, relaxed in r²SCAN+rVV10 in VASP, with its vibrations, 3 runs (2 atoms): 550 to 829 s each on 16 vCPUs (AMD EPYC).", "single points in r²SCAN and r²SCAN+rVV10 in VASP, with Bader charges by critic2, and r²SCAN's levels on the fine mesh, 6 runs (95 to 97 atoms): 2,181 to 6,937 s each on 32 vCPUs (AMD EPYC, Intel Xeon).", "a PBEsol single point in VASP, on the coarse mesh, 6 runs (95 to 97 atoms): 780 to 1,527 s each on 16 vCPUs (AMD EPYC, Intel Xeon).", "a RPBE single point in VASP, on the coarse mesh, 6 runs (95 to 97 atoms): 1,015 to 1,736 s each on 16 vCPUs (AMD EPYC, Intel Xeon).", "a search for forms and paths with the learned potential PET-OMat-S 1.0, which only proposes structures (97 atoms): 711 s on 8 vCPUs (AMD EPYC).", "a search for forms and paths with the learned potential PET-MAD-S 1.6, which only proposes structures (97 atoms): 806 s on 8 vCPUs (AMD EPYC).", "the choice of the next runs, with any further paths from the learned potential PET-OMat-S 1.0, 3 runs: 2 to 3 s each on 4 vCPUs (AMD EPYC, Intel Xeon).", "a r²SCAN single point in VASP, to screen a proposed structure, 14 runs (96 to 97 atoms): 926 to 2,239 s each on 16 vCPUs (AMD EPYC, Intel Xeon).", "a r²SCAN relaxation in VASP, with the guest's force constants, 2 runs (96 to 97 atoms): 4,151 to 5,265 s each on 32 vCPUs (AMD EPYC).", "a r²SCAN search for a saddle in VASP, with the guest's force constants and a descent to its ends, 2 runs (97 atoms): 8,403 to 9,267 s each on 32 vCPUs (Intel Xeon).", "PBEsol single points in VASP, with and without spin, 3 runs (96 to 97 atoms): 2,201 to 3,887 s each on 16 vCPUs (AMD EPYC, Intel Xeon).", "a search for single sites' forms with the learned potential PET-MAD-S 1.6, which only proposes structures (95 atoms): 138 s on 4 vCPUs (Intel Xeon).", "a search for single sites' forms with the learned potential PET-OMat-S 1.0, which only proposes structures (95 atoms): 86 s on 4 vCPUs (Intel Xeon).", "a r²SCAN relaxation in VASP (95 atoms): 1,424 s on 32 vCPUs (Intel Xeon).", "a search for the guest's forms at a vacancy with the learned potential PET-OMat-S 1.0, which only proposes structures (96 atoms): 215 s on 8 vCPUs (AMD EPYC).", "a search for the guest's forms at a vacancy with the learned potential PET-MAD-S 1.6, which only proposes structures (96 atoms): 354 s on 8 vCPUs (AMD EPYC)."]}